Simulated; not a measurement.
{"formula": "HfSnF6", "space_group": "P2/c", "property": "effective masses", "method": {"name": "r²SCAN+rVV10 without spin–orbit coupling or phonons, as the bare bands' conductivity masses, averaged over each edge's carriers at 300 K", "program": "The DFT code and BoltzTraP2 26.3.1", "known_error": "In our tests against HSE06 with spin–orbit coupling, r²SCAN's mean masses were 8% off for the electrons of 12 semiconductors and 13% off for the holes of nine, which were mostly too light."}, "notes": ["A carrier's mass is the harmonic mean over directions.", "The distance to the next band is the least at one k-point, among the states within 0.1 eV of the edge.", "Spin–orbit coupling on its heavy atoms can change the masses markedly.", "Coordinates of k are in the reciprocal axes of the conventional cell.", "The remaining notes are on the crystal's structure and ground state.", "The gap of a halide in r²SCAN+rVV10 is typically 25 to 35% too narrow, by our tests."], "caution": "The crystal's structure or ground state is in some doubt; see the notes after the results.", "structure": {"cell": {"a": 6.585, "b": 5.128, "c": 7.276, "beta": 119.88}, "sites": [["Hf", "2e", 0, 0.0206, 0.25], ["Sn", "2f", 0.5, 0.5297, 0.25], ["F", "4g", 0.1072, 0.1939, 0.0266], ["F", "4g", 0.2343, 0.3066, 0.4151], ["F", "4g", 0.3067, 0.1682, 0.81]], "relaxed_in": "r²SCAN+rVV10", "starting_structure": "a guess, made by putting other elements into another crystal's structure, and relaxing or resizing it with learned potentials"}, "values": {"electron_mass_mₑ": 1.2, "electron_masses_by_direction_mₑ": {"at 2° from c": 0.5, "at 2° from the normal to the bc plane": 2.8, "along b": 17}, "electron_mass_within_layers_mₑ": 0.85, "electron_density_of_states_mass_mₑ": 2.5, "effective_density_of_conduction_states_at_300_K_per_cm3": 9.8e+19, "conduction_bottom_at": "zone-boundary point k = (0.5, 0.5, 0)", "distance_to_the_next_conduction_band_eV": 0.81, "hole_mass_mₑ": 1.7, "hole_masses_by_direction_mₑ": {"at 12° from the normal to the bc plane": 1.1, "at 12° from c": 2.1, "along b": 2.9}, "hole_mass_within_layers_mₑ": 1.5, "hole_density_of_states_mass_mₑ": 1.7, "effective_density_of_valence_states_at_300_K_per_cm3": 5.8e+19, "valence_top_at": "zone-boundary point k = (0.5, 0.5, 0)", "distance_to_the_next_valence_band_eV": 0.4}, "ground_state": {"method": "r²SCAN+rVV10", "program": "dft", "energy_above_hull_meV_per_atom": 0, "magnetic_order": "none"}, "notes_on_the_results": {"notes": ["The remaining notes are on the crystal's structure and ground state.", "Learned potentials relaxed some other structures of this formula and put them higher, and DFT didn't calculate them, so one may still be lower."]}, "run_times": {"this_property": ["r²SCAN+rVV10 single point with band energies, 5 runs (16 atoms, 48 k-points): from 10 s (bands at 78 k-points) to 23 s (bands at 320 k-points) on 16 vCPUs (AMD EPYC), summing to 65 s.", "BoltzTraP2, band interpolation and Boltzmann transport (16 atoms, 3 bands, 579 irreducible k-points): 5 s on 4 vCPUs (Intel Xeon).", "Together these used 18 vCPU-minutes."]}}